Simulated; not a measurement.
{"capacitor": "A film of polar (Pca2₁) Hf₀.₅Zr₀.₅O₂ (001), 8 cation planes thick, at the polar bulk's lattice, between Au(111) electrodes, polarised upwards, with one O moved from the film's outermost layer into the electrode at the top face", "model": "It's a periodic stack at 0 K, which starts as one domain with abrupt, coherent interfaces, though the search may move their outermost anions. One slab of the electrode joins the film's top to the next image's bottom, which shorts the capacitor. The cell's area is 79.2 Å², each plane has 6 of the film's cations, and the electrodes are strained onto it. The alloy is one ordered arrangement, with the same composition in every layer, so its gap can differ from a random alloy's. Unless a change is named, the film starts stoichiometric, with each face ending in half of a plane of O, one for each outermost cation. Polarisation is counted from the cubic fluorite's, with every O kept between its two planes of cations.", "method": "Plane-wave PAW DFT in VASP 6.6.1 at 520 eV, with 2 irreducible k-points, Gaussian smearing of 0.15 eV and no spin. For each face the learned potential PET-MAD proposed structures, from a basin-hopping search of the registry and the outermost atoms' places, at one orientation of the electrode. Where it found several low ones, they were ranked by three DFT steps each, in a film of 6 cation planes whose middle was held as in the bulk. The whole stack's atoms and its third cell vector were then relaxed in r²SCAN+rVV10, with PET-MAD proposing the steps. Every other method is a single point on that structure. In that relaxed stack PET-MAD tried 18 anions to take and 24 places for the atom. After three DFT steps its best starts had 0.03 eV and 0.00 eV over the one that was relaxed in r²SCAN+rVV10, as a neutral cell. The defect repeats every 79 Å² (1.3×10¹⁴ cm⁻²), with its nearest image 5.2 Å away. A defect can trade electrons with the electrodes, and a charged one is then a sheet of charge, which can cost more than a dilute one would. No atom enters or leaves the cell. Where atoms took each other's sites, the defect is given where it ended. The emptied site is carried with the cation planes beside it. The bands' shifts are those of the electrostatic potential at the cations. A barrier is the distance from the Fermi level to the film's band edge, extrapolated to its outermost cations along the straight line of the electrostatic potential at its middle's atoms, whose slope is the field. In a polar (001) fluorite that line is fitted with a tail from each face, which falls to 31% a plane, so its field is the one that the middle would have without the faces' distortions. r²SCAN+rVV10's edges are those of a crystal that repeats the film's middle, on a Γ-centred mesh and without spin–orbit coupling. A layer's offset is null where it lacks a fifth or more of the bulk's anions. The outermost layer has the O on both sides of the outermost cations.", "known_errors": "Against measurements of which electrode takes more oxygen from Hf₀.₅Zr₀.₅O₂, three of four pairs are in the right order, which just misses our mark. TiN rightly comes before RuO₂, Mo and Pt, but W wrongly comes after Pt, by 0.3 eV (9%). Faces of nearly the same energy can have very different barriers, and the search can miss a lower one. Between HfO₂, Hf₀.₅Zr₀.₅O₂ and ZrO₂ on one electrode, beyond the usual shift between those films, 30% of the barriers differed by over 0.25 eV (14% of their mean), and the worst by 2.5 eV, which can reverse the change on switching. So such a difference may come from the face that was found, and not from the film or electrode.", "numerical_checks": "The relaxation took 18 DFT points, and left a largest force of 0.028 eV/Å. A single point with spin ended with no moment over 0.05 µB.", "doubts": ["Some of these results are doubtful; see the notes after them."], "the_film's_bulk": {"lattice": "stress-free", "atoms_in_its_cell": 12, "that_cell's_r²SCAN+rVV10_edges_A": [5.245, 5.035, 5.057], "angles_deg": [90.0, 90.0, 90.0], "gaps_eV": {"r²SCAN+rVV10": 4.59, "PBEsol": 4.03, "LDA": 3.97, "RPBE": 4.14, "TASK": 5.33, "HSE06": 5.75}, "the_polar_phase's_r²SCAN+rVV10_polarisation_across_the_film_uC_per_cm2": 54.7, "its_PBEsol_optical_permittivity": 5.22}, "the_electrodes": {"crystal": "fcc Au", "face": "Au(111)", "r²SCAN+rVV10_bulk_a_b_c_A": [4.112, 4.112, 4.112], "principal_strains_to_fit_the_film_percent": [4.1, 3.9], "atomic_planes": 5, "atoms_in_its_first_plane": {"Au": 10}}, "energy_to_make_it_eV": {"r²SCAN+rVV10": 3.88, "PBEsol": 3.59, "LDA": 3.54, "RPBE": 3.71, "the_methods_agree_in_sign": "yes", "PBEsol_on_a_finer_k-mesh": 3.49}, "without_the_defect": {"outcome": "It stays polar, with 102% of the bulk's polarisation across its middle.", "r²SCAN+rVV10_barriers_at_the_bottom_and_top_eV": {"for_electrons": [2.89, 3.02], "for_holes": [1.79, 1.66]}, "r²SCAN+rVV10_upward_field_MV_per_cm": 0.7}, "r²SCAN+rVV10_surroundings": {"the_emptied_site": {"height_above_the_bottom_cation_plane_A": 18.03, "its_nearest_atoms_before_A": "Hf 1.96; Zr 2.01; Au 2.67; O 2.69; O 2.74; O 2.76; O 2.82; O 2.87", "and_after_A": "O 1.74; Hf 1.92; Zr 2.12; O 2.18; Au 2.24; O 2.61; Au 2.73; O 2.80"}, "the_moved_or_added_atom": {"height_above_the_bottom_cation_plane_A": 21.83, "its_nearest_atoms_A": "Au 2.11; Au 2.15; Au 2.26; Au 2.30", "Bader_charge_e": -0.87, "depth_past_the_electrode's_first_plane_of_metal_A": 1.63}, "electrons_that_the_electrode's_own_atoms_gain_at_the_bottom_and_top_by_Bader": [0.02, 0.06], "cation_planes_from_the_bottom": {"height_A": [0.0, 2.7, 5.23, 7.76, 10.29, 12.8, 15.29, 17.67], "cations'_offset_above_their_layer's_anions_A": [null, 0.35, 0.27, 0.28, 0.29, 0.3, 0.31, null], "that_offset_in_the_bulk_A": [0.29, 0.29, 0.29, 0.29, 0.29, 0.29, 0.29, 0.29], "states_at_the_Fermi_level_per_eV_and_cation": [0.011, 0.00088, 5.9e-05, 7e-06, 2.4e-05, 0.00026, 0.0035, 0.051], "cations'_mean_Bader_charge_e": [2.61, 2.67, 2.68, 2.68, 2.68, 2.68, 2.67, 2.52], "that_offset_without_the_defect_A": [null, 0.37, 0.29, 0.3, 0.3, 0.31, 0.35, null], "the_defect's_shift_of_the_bands_against_the_Fermi_level_eV": [-0.12, -0.19, -0.21, -0.25, -0.3, -0.34, -0.35, -0.29]}}, "r²SCAN+rVV10_structure": {"formula": "O96Hf24Zr24Au50", "cell_A": [[5.245, 0.0, 0.0], [0.005, 15.105, 0.0], [-0.188, 1.345, 32.716]], "only_these_atoms_are_printed": "those within 4.5 Å of the defect", "the_emptied_site_x_y_z_A": [4.65, 10.49, 18.03], "atoms_x_y_z_A": "O 4.50 10.79 13.64; Zr 2.46 12.57 15.24; Hf 5.05 9.67 15.30; O 0.87 11.39 15.81; O 3.89 13.44 16.58; O 3.75 10.94 16.61; O 1.27 8.89 16.68; O 3.93 8.39 16.68; O 1.27 13.74 16.70; Hf 0.04 12.22 17.49; Hf 0.15 7.24 17.63; Zr 2.68 9.75 17.91; O 1.45 11.15 18.40; Au 2.48 13.43 19.89; Au 5.08 13.82 19.90; Au 5.10 8.64 20.00; Au 4.14 11.21 20.09; Au 1.53 0.86 20.31; Au 2.49 8.85 20.55; O 1.79 12.51 21.83; Au 0.90 10.66 22.32; Au 3.38 0.65 22.52; Au 0.73 14.39 22.63; Au 3.72 12.66 22.76; Au 3.64 9.61 22.87; Au 2.56 14.28 24.82; Au 0.14 12.64 24.83; Au 2.69 11.19 24.92"}, "notes_on_the_results": {"doubts": ["In the capacitor that it's compared with, the top electrode's plane 1, counted from the film, rearranged, with atoms 0.5 Å (rms) from its crystal's sites.", "Atoms near the defect ended up to 1.1 Å from their sites, so the energy includes their moving, and it may be spread over several sites.", "At one face or both, the electrode's atoms moved by a median of up to 0.3 Å against the film, so the energy includes its sliding or rearranging."]}, "run_times": ["r²SCAN+rVV10 relaxation of the film's bulk crystal in VASP (12 atoms): 974 s on 32 vCPUs (AMD EPYC).", "r²SCAN+rVV10, PBEsol, LDA, RPBE, TASK band edges of the film's bulk crystal in VASP (12 atoms): 110 s on 32 vCPUs (AMD EPYC).", "HSE06 band edges of the film's bulk crystal in VASP (12 atoms): 2,856 s on 32 vCPUs (AMD EPYC).", "r²SCAN+rVV10 Berry phases and PBEsol optical permittivity of the film's bulk crystal in VASP (12 atoms): 1,084 s on 32 vCPUs (AMD EPYC).", "r²SCAN+rVV10 relaxation of an electrode's bulk crystal in VASP (4 atoms): 206 s on 16 vCPUs (AMD EPYC).", "search for an interface's structure with the learned potential PET-MAD, 2 runs (122 atoms): 527 to 661 s each on 32 vCPUs (AMD EPYC, Intel Xeon).", "first relaxation of a capacitor with the learned potential PET-MAD, 8 runs (158 to 194 atoms): 21 to 34 s each on 8 vCPUs (AMD EPYC, Intel Xeon).", "r²SCAN+rVV10 relaxation of a capacitor in VASP, with steps from PET-MAD, 13 runs (158 to 194 atoms): 1,959 to 11,709 s each on 32 vCPUs (AMD EPYC, Intel Xeon).", "search for a defect's site with the learned potential PET-MAD (194 atoms): 272 s on 32 vCPUs (Intel Xeon).", "r²SCAN+rVV10 single point of a capacitor in VASP, with Bader charges by critic2, 2 runs (194 atoms): 1,910 to 2,064 s each on 32 vCPUs (AMD EPYC).", "PBEsol, LDA, RPBE single points of a capacitor in VASP, 2 runs (194 atoms): 2,134 to 2,502 s each on 32 vCPUs (AMD EPYC).", "PBEsol single point of a capacitor in VASP, 2 runs (194 atoms): 1,897 to 2,314 s each on 32 vCPUs (Intel Xeon).", "r²SCAN+rVV10 single point of a capacitor with spin in VASP, 2 runs (194 atoms): 4,822 to 14,395 s each on 32 vCPUs (AMD EPYC).", "TASK single point of a capacitor in VASP (194 atoms): 1,169 s on 32 vCPUs (Intel Xeon).", "r²SCAN+rVV10 band edges and Berry phase of a crystal that repeats the film's middle in VASP (12 atoms): 423 s on 32 vCPUs (AMD EPYC)."]}